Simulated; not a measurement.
{"property": "local vibrational modes of a defect", "host": "Hf₀.₅Zr₀.₅O₂ in hafnia's polar orthorhombic form, with Hf and Zr in alternate (001) planes", "formula": "HfZrO4", "defect": "Ta on a site of Hf paired with an interstitial O", "symbol": "Ta_Hf–O_i", "charge": "+1", "space_group_of_the_host": "Pc", "series": ["Local modes of an interstitial O paired with another defect, in Hf₀.₅Zr₀.₅O₂ in hafnia's polar orthorhombic form, with Hf and Zr in alternate (001) planes", "Local modes of Ta_Hf–O_i in Hf₀.₅Zr₀.₅O₂ in hafnia's polar orthorhombic form, with Hf and Zr in alternate (001) planes, by charge", "Local modes of Ta_Hf–O_i(+1) across hosts"], "method": "Every value is calculated by DFT, and not measured, in the plane-wave PAW program VASP 6.6.1, and is in the meta-GGA r²SCAN unless it's under another method's name. The cell has 96 sites, on the lattice of r²SCAN in our DFT code, with one mean-value k-point, a cutoff of 500 eV and the PAW files Hf_sv_GW, O_GW_new, Ta_sv_GW and Zr_sv_GW. Its charge has a uniform background, and its forces no correction for that. Each run began with a rough one in PBEsol, from neutral atoms, whose mismatch in charge can set off a BRMIX warning there. The form and spin that it starts from were the lowest at this charge in HSE06, in a search of many sites, shapes and spins in our DFT code, on an earlier build, in which this charge is stable for some Fermi levels. That leaves out states whose carrier spreads into the host's bands. Such a search misses a lower form in about 4% of cases. r²SCAN relaxed that start, and moved the light atom (O#1) by ±0.02 Å along three axes. The other force constants began as the perfect supercell's in r²SCAN, with guessed springs for new bonds. Those that a local mode needs were then calculated, by further moves along it, until at least 95% of it lay along calculated moves. That analysis is by our own code. To compare methods, the screened hybrid HSE06 and the GGAs PBEsol and RPBE were each set to relax the defect in that cell, and to move it there along the highest of those modes, up to three (only the highest of a degenerate set), allowing for a small change in their shape. As a check, r²SCAN did the same in a larger cell, of 144 sites. All keep that one lattice. Each method's own would change its values. There is no dispersion term, spin–orbit coupling, temperature or zero-point expansion of the lattice.", "lab_check": "For modes of heavier atoms, r²SCAN passed a check against 45 measured lines in semiconductors, with none in an oxide. It found no mode for one. Its harmonic values of the rest were 2.0% off on average and 9% at worst, and its changes between defects in one host were 8% off, with the right sign in 269 of the 270 that were over 3%. HSE06 was about 2% off, and PBEsol and RPBE 3 to 4% too low. Over both H and heavier atoms, 45 isotope shifts were 4.6% off. Most of the measured lines were read in abstracts, reviews and tables, and no mode in a gap of the host's bands was among them.", "known_error": "In 95 defects in oxides, nitrides and other crystals with wide gaps, a cell of about twice this size changed local modes by 0.5% on average and 2.6% at most, but for one that relaxed otherwise. A 2×2×2 k-mesh changed those of about 120 defects by 0.2% on average and 3% at most. Harder PAW files at 950 eV changed 115 defects' modes by 0.5% on average and 7% at most. Moving every atom changed three defects' by at most 0.2%. A mode near a band's edge can count as local in one cell and not in another, and one can be missed if it's weakly localised, above all in a gap, or if it lies mostly on a displaced neighbour. Under 1,000 cm⁻¹ HSE06's values, which come from its forces, are now and then rough. ", "definitions": "A local mode here lies outside the perfect crystal's phonon bands (over 1% above their top, or in a gap and 2.5% clear of them), and has at least 30% of its kinetic energy on the light atoms and their neighbours. The defect's other atoms may have modes of their own, which are given apart, and only where they were calculated and lie over 2% above the bands. The point group is that of the atoms within about 3 Å of the defect, to 0.05 Å. Modes that it makes degenerate are given as one, at their mean, since the cell's shape and its k-points can split them, and can lower the point group too. Wavenumbers are harmonic unless they're called anharmonic, and are for each element's commonest isotope. Whether a mode shows in infrared absorption or Raman scattering isn't calculated. A light atom's force constants and own wavenumbers are with every other atom held, along its three principal axes, and aren't lines of a spectrum. Its quartiles are those of the wavenumbers among which its kinetic energy along that axis is shared once all atoms move. Inside the host's bands these are rough, since they rest mostly on the perfect crystal's force constants, and are no sharp lines. A small v is a vacancy.", "structure_in_r²SCAN": {"shape": "One Ta lies on a 7-fold site of Hf, with 7 O at 1.94 to 2.18 Å. One O lies 0.78 Å from a 3-fold site of O, with 1 O at 1.44 Å, 2 Zr at 2.10 to 2.14 Å and 1 Hf at 2.68 Å. Those two atoms are 3.01 Å apart. Of the host's other atoms, these have drawn apart: Zr–O from 2.16 to 2.84 Å.", "point_group": "C1", "atoms_Å": {"O#1": "0.000 0.000 0.000", "O#2": "-0.148 0.421 -1.373", "Zr#3": "-0.887 1.905 0.044", "Zr#4": "1.930 -0.927 0.024", "Hf#5": "-0.479 -0.902 2.473", "Ta#6": "-0.537 -0.992 -2.793"}, "largest_force_left_eV/Å": 0.002}, "electrons_in_r²SCAN": {"net_spin_μB": 0, "least_gap_within_one_spin_at_the_k_point_eV": 3.97, "energies_of_other_net_spins_above_it_unrelaxed_eV": {"2 μB": 3.76}}, "top_of_the_host's_phonon_bands_in_r²SCAN": "784 cm⁻¹, from the force constants of a perfect cell of 144 sites. Those lack the long-range field of the longest longitudinal optical waves, which may lie higher, or in a gap. Without that field a gap among the optical bands can also close, and a mode in it then isn't listed.", "local_modes": [{"r²SCAN_wavenumber_cm⁻¹": 952, "degeneracy": 1, "lies": "21% above the host's phonon bands", "motion": "It mainly stretches O#2–O#1.", "shares_of_its_kinetic_energy": {"O#2": 0.56, "O#1": 0.42}, "moves_for_a_longest_of_1": {"O#1": "0.14 -0.33 0.79", "O#2": "-0.07 0.04 -1.00"}, "changes_of_bonds_with_those_moves": {"O#1–O#2": 1.83, "O#1–Zr#3": 0.36, "O#1–Zr#4": -0.28, "O#1–Hf#5": -0.82}, "isotopes_in_r²SCAN": [{"change": "¹⁸O in place of ¹⁶O at O#1", "wavenumber_cm⁻¹": 930, "shift_cm⁻¹": -21.9}, {"change": "¹⁸O in place of ¹⁶O at O#2", "wavenumber_cm⁻¹": 922, "shift_cm⁻¹": -29.6}], "by_method_cm⁻¹": {"r²SCAN": 952, "HSE06": 1058, "PBEsol": 917, "RPBE": 904, "r²SCAN in the larger cell": 954}, "methods'_range_as_%_of_their_mean": 16.1}], "light_atoms_in_r²SCAN": [{"atom": "O#1", "neighbours_Å": {"O#2": 1.444, "Zr#3": 2.102, "Zr#4": 2.142, "Hf#5": 2.676}, "principal_axes": [{"axis": "0.27 -0.47 0.84", "force_constant_eV/Å²": 28.9, "own_wavenumber_cm⁻¹": 701, "quartiles_cm⁻¹": [320, 630, 950]}, {"axis": "-0.59 0.61 0.53", "force_constant_eV/Å²": 18.2, "own_wavenumber_cm⁻¹": 556, "quartiles_cm⁻¹": [500, 560, 620]}, {"axis": "0.76 0.64 0.12", "force_constant_eV/Å²": 4.91, "own_wavenumber_cm⁻¹": 289, "quartiles_cm⁻¹": [180, 280, 350]}]}], "bonds_by_method_Å": {"O#1–O#2": {"r²SCAN": 1.444, "HSE06": 1.412, "PBEsol": 1.442, "RPBE": 1.457, "r²SCAN in the larger cell": 1.444}}, "host_crystal": {"primitive_cell_Å": ["0.0000 5.0511 0.0000", "-0.0077 0.0000 5.0781", "5.2654 0.0000 -0.0080"], "supercell_matrices": {"96 sites": [[0, 0, 2], [1, 2, 0], [-2, 0, 1]]}}, "run_times": ["r²SCAN relaxation, force constants and local modes, in VASP, in the small cell (97 atoms): 2,545 s on 16 vCPUs (AMD EPYC).", "HSE06 relaxation and displacements, in VASP, in the small cell (97 atoms): 7,112 s on 32 vCPUs (Intel Xeon).", "PBEsol relaxation and displacements, in VASP, in the small cell (97 atoms): 623 s on 16 vCPUs (AMD EPYC).", "RPBE relaxation and displacements, in VASP, in the small cell (97 atoms): 815 s on 16 vCPUs (Intel Xeon).", "r²SCAN relaxation and displacements, in VASP, in the main cell (145 atoms): 2,396 s on 16 vCPUs (AMD EPYC).", "r²SCAN single point at another spin, in VASP, in the small cell (97 atoms): 554 s on 16 vCPUs (Intel Xeon)."]}